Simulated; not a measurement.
{"formula": "FrTlPb", "space_group": "Cm", "property": "electric field gradients and quadrupole couplings", "method": {"name": "r²SCAN", "program": "dft", "known_error": "In our tests on 74 crystals, 83 quadrupole couplings of various elements lay typically 10% from the measured ones, and within 25% four times in five, though small ones can be far off."}, "notes": ["The gradients are for atoms at rest. Vzz is the tensor's principal value of largest size. A site's number counts its element's sites in the structure's order.", "Spin–orbit coupling is left out, which can move the gradients at and beside Tl and Pb. In our tests it moved some heavy elements' by next to nothing, and Bi's in Bi₂Se₃ by over half.", "The remaining notes are on the crystal's structure and ground state.", "Nearly all the compounds of Fr from which the hull is built are copies of like elements' compounds, so a missing competing phase is likelier than usual."], "caution": "Some of these results are doubtful; see the notes after them.", "structure": {"cell": {"a": 16.729, "b": 4.563, "c": 8.356, "beta": 119.33}, "sites": [["Fr", "2a", 0, 0, 0], ["Fr", "2a", 0.3266, 0, 0.3262], ["Tl", "2a", 0.0488, 0, 0.551], ["Tl", "2a", 0.6623, 0, 0.4603], ["Pb", "2a", 0.2709, 0, 0.772], ["Pb", "2a", 0.6667, 0, 0.8567]], "relaxed_in": "r²SCAN", "starting_structure": "a guess, made by putting other elements into another crystal's structure, with its cell estimated from like compounds, by learned potentials and a fit to DFT's volumes"}, "values": {"sites": {"Fr1": {"Vzz_1e21_V_per_m2": 9.52, "asymmetry": 0.39, "Vzz_axis": "along b"}, "Fr2": {"Vzz_1e21_V_per_m2": 9.96, "asymmetry": 0.88, "Vzz_axis": "along b"}, "Tl1": {"Vzz_1e21_V_per_m2": 10.8, "asymmetry": 0.33}, "Tl2": {"Vzz_1e21_V_per_m2": 12.3, "asymmetry": 0.03}, "Pb1": {"Vzz_1e21_V_per_m2": -4.28, "asymmetry": 0.67}, "Pb2": {"Vzz_1e21_V_per_m2": -3.67, "asymmetry": 0.74}}}, "ground_state": {"method": "r²SCAN", "program": "dft", "energy_above_hull_meV_per_atom": 9, "magnetic_order": "none"}, "notes_on_the_results": {"notes": ["At Tl1, Tl2, Pb1 and Pb2, a coarser mesh of k-points may change the gradient by up to a quarter, or by 0.04 × 10²¹ V/m² where it is small.", "We haven't compared a gradient at Fr1, Fr2, Tl1, Tl2, Pb1 and Pb2 with measurement, so the known error doesn't cover it.", "Where the asymmetry is near 1, Vzz's sign and axis say little."]}, "run_times": {"this_property": ["r²SCAN single point with electric field gradients, 2 runs (6 atoms): 41 s (768 k-points) and 54 s (1,500 k-points) on 16 vCPUs."]}}